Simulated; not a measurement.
{"property": "nucleation of a metal on a surface: a small cluster, flat against heaped", "metal": "W", "atoms": 5, "substrate": "α-cristobalite SiO₂(101) with 4.9 Si–CH₃ per nm²", "series": ["W clusters on α-cristobalite SiO₂(101) with 4.9 Si–CH₃ per nm², by the number of atoms", "Clusters of 5 atoms on α-cristobalite SiO₂(101) with 4.9 Si–CH₃ per nm², by the metal", "Clusters of 5 W atoms, by the substrate"], "slab": "The slab was cut from the bulk crystal, with two sheets of tetrahedra. Its lowest layers are held at the bulk's places, and their cut bonds are capped with H. Its top was annealed with the learned potential PET-MAD-S 1.6, and r²SCAN+rVV10 then chose among several forms. Its cell has 128 atoms.", "method": "Plane-wave PAW DFT, with a dipole correction, a 2×2 k-mesh and 0.03 eV of Gaussian smearing, from which the energies are extrapolated to none. r²SCAN+rVV10 (cutoff 570 eV) chose the structures. PBEsol (510 eV) and rev-vdW-DF2 (510 eV) relaxed those again wherever they give a value, with no wider search. All are on r²SCAN+rVV10's lattice. In the DFT code each final energy had a search for lower electronic states with collinear spins, which doesn't try every magnetic order. There is no spin–orbit, zero-point or thermal term, and no vibrations were calculated. The free atom is in each method's lowest state, which needn't be the real atom's.", "search": "The learned potentials PET-MAD-S v1.6.0 and PET-OMat-S v1.0.0 (with D3) and a third one relaxed 606 random, grown and altered starts, some of them as deep as the lone adatom, and any that split or came within 4.3 Å of its periodic image was dropped. r²SCAN+rVV10 at 450 eV on a 1×1 k-mesh shifted off Γ began to relax 42 of their low structures, and went on with 17, of which 3 had the full settings. A potential also chose some of the relaxations' steps, but every structure here ends on DFT's own forces (at most 0.06 eV/Å, or 0.08 in the other relaxed methods).", "definitions": "A cluster is heaped if an atom sits on top of others, or stands over 1.2 Å above one and clearly further from the slab, so an upright one counts. Any other is called flat, and can be tilted, puckered or even three-dimensional. Either may be a saddle. One under which a bond of the slab has parted counts apart, as reacted. Reactions, alloying and defects weren't searched for. But for their difference, the energies are of the lower of flat and heaped, and a positive binding is a gain.", "known_errors": "This method missed our own marks against measurements. In r²SCAN+rVV10, dimers' binding on metals had a median error of 47% (0.09 eV; always guessing the measured median gives 34%), too strong in 6 of 14, with the right sign in 10 of 11 changes over 0.1 eV. Lone atoms' binding, nearly all on metals, had a median error of 26% (0.53 eV; always guessing the measured median gives 15%), too strong in 21 of 26, with the right sign in 48 of 62 changes over 0.1 eV. Whether the flat cluster of six is the lower gave the observed wetting in 50 of 59 pairs, and wrongly said 'wets' in 9 and 'does not wet' in 0, while guessing that metals alone are wetted gets 50. No nitride, silica or passivated face was among these. A search of twice the effort from another seed, on 25 random pairs of this sort, ended over 0.1 eV lower for 8 of 129 structures and as much higher for 1 (by at most 1.2 eV, or 11% of that one's binding against free atoms). It found 6 forms that the first hadn't, and missed 3. With a denser mesh (and a metal one layer thicker) or a wider sheet, the binding per atom of 12 clusters of four against free atoms moved by at most 0.09 eV (2%). Heaped less flat moved by at most 0.11 eV (10% of its mean size), but for one case whose new search missed the lowest heap, by 2.0 eV.", "doubts": ["Some of these results are doubtful; see the notes after them."], "energies_eV": {"binding per atom, against lone adatoms": {"r²SCAN+rVV10": 3.83, "PBEsol": 4.85, "rev-vdW-DF2": 4.53}, "binding of the last atom, against a lone adatom": {"r²SCAN+rVV10": 5.83, "PBEsol": 6.74, "rev-vdW-DF2": 6.31}, "energy per atom over the bulk metal": {"r²SCAN+rVV10": 4.19, "PBEsol": 4.07, "rev-vdW-DF2": 3.9}, "binding per atom, against free atoms": {"r²SCAN+rVV10": 4.16, "PBEsol": 5.07, "rev-vdW-DF2": 4.83}, "binding against two clusters, of 3 and 2 atoms": {"r²SCAN+rVV10": 7.14, "PBEsol": 7.25, "rev-vdW-DF2": 6.79}}, "agreement_on_the_sign": {"binding per atom, against lone adatoms": "all 3 methods agree"}, "forms_not_found": {"flat": "Of the flat structures that r²SCAN+rVV10 followed, 18 became heaped."}, "reacted_over_the_lowest_intact_in_r²SCAN+rVV10_eV": -1.45, "structures_in_r²SCAN+rVV10": {"surface_cell_ang": [[12.86, 0.0], [-2.05, 12.69]], "heaped": {"shape": "three-dimensional", "raised_atoms": 3, "distances_between_neighbours_ang": [2.29, 2.31, 2.35, 2.38, 2.45, 2.45, 2.53, 2.86, 2.9], "each_atom's_nearest_in_the_slab_ang": ["H 2.88", "O 2.46, H 2.46", "O 2.28, O 2.58", "H 3.59", "H 3.04, H 3.25"], "heights_over_the_clean_slab's_highest_atom_but_H_ang": [2.27, 0.34, 0.08, 2.29, 2.41], "largest_move_of_a_slab_atom_but_H_ang": 0.64, "bader_charge_e": 0.22, "atoms'_Hirshfeld_moments_muB": [0.4, 0.4, 0.0, 0.6, 0.4], "moment_of_the_cell_muB": 2.0, "highest_filled_and_lowest_empty_level_on_the_mesh_from_the_vacuum_eV": [-3.34, -2.6], "binding_within_the_cluster_lifted_off_and_frozen_eV": 19.16, "binding_of_that_frozen_cluster_to_the_slab_eV": 1.64, "distance_to_its_periodic_image_ang": 10.3, "atoms_from_its_middle_ang": ["W -0.03 1.30 0.79", "W -1.34 0.56 -1.14", "W 0.74 -0.42 -1.40", "W 1.50 -0.61 0.81", "W -0.87 -0.83 0.93"], "nearest_slab_atoms_ang": ["O 1.04 -1.87 -3.13", "O -2.54 1.24 -3.17", "H -3.39 -0.80 -1.11", "O 1.99 0.42 -3.50", "H 1.70 2.29 -1.28", "H -0.98 -3.29 -0.83", "C -4.26 -0.28 -1.54", "Si 1.99 -1.06 -4.21", "Si -0.30 -2.88 -3.18", "H -4.55 0.51 -0.84", "H 0.37 3.26 -1.84", "Si 1.27 1.92 -3.66", "H 4.06 -0.16 -1.71", "Si -3.95 0.36 -3.24"]}, "reacted": {"shape": "three-dimensional", "distances_between_neighbours_ang": [2.29, 2.34, 2.36, 2.42, 2.44, 2.44, 2.45, 2.87, 2.87], "each_atom's_nearest_in_the_slab_ang": ["C 2.40, H 2.46", "H 2.02, O 2.31, C 2.61", "H 1.86, C 2.38", "H 3.30", "H 2.02"], "heights_over_the_clean_slab's_highest_atom_but_H_ang": [1.58, 0.41, 0.38, 2.43, 2.72], "slab_bonds_parted": {"C–H": 1}, "largest_move_of_a_slab_atom_but_H_ang": 0.2, "bader_charge_e": 1.22, "atoms'_Hirshfeld_moments_muB": [-0.1, 0.0, 0.0, 0.1, 0.1], "moment_of_the_cell_muB": 0.0, "highest_filled_and_lowest_empty_level_on_the_mesh_from_the_vacuum_eV": [-3.45, -2.65], "distance_to_its_periodic_image_ang": 10.6, "atoms_from_its_middle_ang": ["W 0.91 1.20 0.07", "W -1.17 -0.39 -1.09", "W 1.10 -0.92 -1.12", "W -1.35 0.84 0.92", "W 0.50 -0.74 1.22"], "nearest_slab_atoms_ang": ["H 1.08 -2.32 0.09", "H -2.47 -1.93 -0.98", "O -1.98 0.02 -3.22", "C 1.92 1.09 -2.10", "H 1.32 2.01 -2.21", "C -3.42 -1.62 -1.56", "H 2.94 1.39 -1.84", "H -3.99 -0.96 -0.90", "O 1.67 -3.02 -3.16", "Si -3.31 -0.97 -3.29", "Si 1.95 0.50 -3.81", "H 1.01 4.05 -1.40", "H -1.81 3.24 -1.29", "O 2.87 -0.85 -3.92"]}}, "lone_adatom": {"binding_against_the_free_atom_eV": {"r²SCAN+rVV10": 0.33, "PBEsol": 0.22, "rev-vdW-DF2": 0.3}, "in_r²SCAN+rVV10": {"each_atom's_nearest_in_the_slab_ang": ["H 2.65, H 2.71, H 2.77"], "heights_over_the_clean_slab's_highest_atom_but_H_ang": [0.66], "largest_move_of_a_slab_atom_but_H_ang": 0.15, "bader_charge_e": 0.11, "atoms'_Hirshfeld_moments_muB": [5.5], "moment_of_the_cell_muB": 6.0, "highest_filled_and_lowest_empty_level_on_the_mesh_from_the_vacuum_eV": [-4.01, -1.72]}}, "free_atom's_unpaired_electrons": {"r²SCAN+rVV10": 6.0, "PBEsol": 6.0, "rev-vdW-DF2": 6.0, "HSE06+D3(BJ)": 6.0}, "bulk_metal_cohesive_energy_eV": {"r²SCAN+rVV10": 8.35, "PBEsol": 9.14, "rev-vdW-DF2": 8.73}, "clean_slab_in_r²SCAN+rVV10": {"band_edges_from_the_vacuum_on_a_2x2_mesh_through_Gamma_eV": [-7.33, -0.64]}, "other_runs": "Those of the lone adatom, the clean slab and the other references are in this pair's record of two atoms, and each smaller cluster's in its own.", "notes_on_the_results": {"doubts": ["With 1, 2, 3, 4 and 5 W a reacted structure lies lower in r²SCAN+rVV10, so the intact ones that the energies use are only metastable."]}, "run_times": ["relaxations with a learned potential, and not DFT, 4 runs (133 atoms): 1 to 44 s each on one shared H100.", "search for a cluster's structures on the learned potential PET-MAD-S v1.6.0 (133 atoms): 1,434 s on 8 vCPUs (AMD EPYC).", "search for a cluster's structures on the learned potential PET-OMat-S v1.0.0 (133 atoms): 1,889 s on 8 vCPUs (AMD EPYC).", "r²SCAN+rVV10 points of a first look at a cluster (first steps chosen on PET-MAD-S v1.6.0, corrected to them), in the DFT code, 8 runs (133 atoms): 318 to 971 s each on 8 vCPUs (AMD EPYC, AMD EPYC 9755, Intel Xeon).", "r²SCAN+rVV10 points of a first look at a cluster (first steps chosen on PET-OMat-S v1.0.0, corrected to them), in the DFT code, 20 runs (133 atoms): 235 to 2,396 s each on 8 vCPUs (AMD EPYC, AMD EPYC 9755, Intel Xeon).", "r²SCAN+rVV10 points of a first look at a cluster, in the DFT code, 5 runs (133 atoms): 406 to 1,224 s each on 8 vCPUs (AMD EPYC, AMD EPYC 9755, Intel Xeon).", "r²SCAN+rVV10 points that relax a cluster (first steps chosen on PET-MAD-S v1.6.0, corrected to them), in the DFT code, 4 runs (133 atoms): 245 to 1,546 s each on 8 vCPUs (AMD EPYC 9755, Intel Xeon).", "r²SCAN+rVV10 points that relax a cluster (first steps chosen on PET-OMat-S v1.0.0, corrected to them), in the DFT code, 10 runs (133 atoms): 931 to 3,280 s each on 8 vCPUs (AMD EPYC, AMD EPYC 9755, Intel Xeon).", "r²SCAN+rVV10 points that relax a cluster, in the DFT code (133 atoms): 302 s on 8 vCPUs (AMD EPYC 9755).", "r²SCAN+rVV10 points that relax a cluster, with the search for lower states, in the DFT code (133 atoms): 653 s on 16 vCPUs (AMD EPYC).", "r²SCAN+rVV10 points that relax a cluster, with the search for lower states (first steps chosen on PET-OMat-S v1.0.0, corrected to them), in the DFT code (133 atoms): 2,219 s on 16 vCPUs (Intel Xeon).", "search for a cluster's structures at the lone adatom's depth, on the learned potential PET-MAD-S v1.6.0, 2 runs (133 atoms): 385 to 425 s each on 16 vCPUs (AMD EPYC, Intel Xeon).", "search for a cluster's structures at the lone adatom's depth, on the learned potential PET-OMat-S v1.0.0, 2 runs (133 atoms): 351 to 611 s each on 16 vCPUs (AMD EPYC).", "r²SCAN+rVV10 points that relax a cluster, with the search for lower states (first steps chosen on PET-MAD-S v1.6.0, corrected to them), in the DFT code (133 atoms): 973 s on 16 vCPUs (Intel Xeon).", "r²SCAN+rVV10 points of a first look at a cluster (first steps chosen on PET-MAD-S v1.6.0, corrected to them), in the DFT code, 4 runs (133 atoms): 28 to 40 s each on one H100.", "r²SCAN+rVV10 points of a first look at a cluster (first steps chosen on PET-OMat-S v1.0.0, corrected to them), in the DFT code, 5 runs (133 atoms): 26 to 47 s each on one H100.", "r²SCAN+rVV10 points that relax a cluster (first steps chosen on PET-OMat-S v1.0.0, corrected to them), in the DFT code, 2 runs (133 atoms): 64 to 80 s each on one H100.", "PBEsol points that relax a cluster, with the search for lower states, in the DFT code (133 atoms): 308 s on 16 vCPUs (AMD EPYC).", "rev-vdW-DF2 points that relax a cluster, with the search for lower states, in the DFT code (133 atoms): 305 s on 16 vCPUs (AMD EPYC).", "r²SCAN+rVV10 single points of a cluster lifted off its slab, with the search for lower states, in the DFT code (5 atoms): 880 s on 8 vCPUs (Intel Xeon)."]}